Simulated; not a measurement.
{"formula": "NaAtO2F2", "space_group": "Cmcm", "property": "band gap", "method": {"name": "HSE06, without phonons or spin–orbit coupling, but for the values that name the coupling", "program": "dft", "known_error": "We have no test against measurement on compounds of Po or At, and in our tests on 56 of Tl, Pb or Bi, HSE06 without spin–orbit coupling missed the measured gap by 0.5 eV on average, and was usually too wide."}, "notes": ["HSE06's band edges were sought on its k-mesh, at points where the ground state's bands lie at or near their edges, and where its own levels pointed to a narrower gap. So a place that symmetry doesn't fix is usually taken from those bands, and is only rough.", "The change that spin–orbit coupling makes to the gap is from HSE06 made self-consistent with it.", "In our tests on 16 gaps under 4 eV, HSE06 with the coupling was 0.2 eV narrower than measured on average, and it can be 1 eV narrower in an ionic crystal.", "Coordinates of k are in the reciprocal axes of the conventional cell.", "The remaining notes are on the crystal's structure and ground state.", "Nearly all the compounds of At from which the hull is built are copies of like elements' compounds, so a missing competing phase is likelier than usual.", "Spin–orbit coupling, left out unless a result names it, is strong in At. In our r²SCAN tests it raised four astatides' formation energies by 0.2 eV per At atom, lowered KAtF₄'s by as much, and narrowed the astatides' gaps by up to 0.9 eV."], "structure": {"cell": {"a": 7.19, "b": 7.287, "c": 7.139}, "sites": [["Na", "4a", 0, 0, 0], ["At", "4c", 0, 0.4871, 0.25], ["O", "8f", 0, 0.3141, 0.0477], ["F", "8g", 0.2057, 0.979, 0.25]], "relaxed_in": "r²SCAN", "starting_structure": "a guess, made by putting other elements into another crystal's structure, with its cell estimated from like compounds, by learned potentials and a fit to DFT's volumes"}, "values": {"band_gap_eV": 5.13, "gap_type": "indirect", "valence_top_at": "zone-boundary point k = (0.5, 0.5, 0.5)", "conduction_bottom_at": "near k = (0.58, 0, 0)", "least_direct_gap_eV": 5.51, "least_direct_gap_at": "near k = (0.58, 0, 0)", "band_gap_with_spin_orbit_eV": 4.61, "least_direct_gap_with_spin_orbit_eV": 4.84}, "ground_state": {"method": "r²SCAN", "program": "dft", "energy_above_hull_meV_per_atom": 0, "band_gap_eV": 4.19, "band_gap_with_spin_orbit_eV": 3.65, "magnetic_order": "none"}, "run_times": {"this_property": ["HSE06 single point with band energies (12 atoms, 32 k-points, bands at 1 k-point): 13 s on 16 vCPUs (Intel Xeon).", "HSE06+SOC single point with band energies (12 atoms, 32 k-points, bands at 1 k-point): 2.5 min on 16 vCPUs (Intel Xeon).", "Together these used 44 vCPU-minutes."]}}